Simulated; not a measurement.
{"film": "amorphous In–Ga oxide (In:Ga = 2:1)", "defect": "an added H₂ molecule", "series": "H₂ molecules in amorphous In–Ga oxide (In:Ga = 2:1), from site to site", "method": "Plane-wave PAW DFT in our DFT code, at the one k-point (¼, ¼, ¼) and at the film's own fixed lattice. r²SCAN found the structures, with the middle of a smooth cutoff at 330 eV in the searches and then at 540 eV. HSE06, DD-PBE0 and HISS are single points at those structures, at 510 eV. DD-PBE0 has 1/ε∞ = 0.259 of exact exchange, by the film's calculated ε∞, and HISS is a double range-separated hybrid. An even number of electrons was relaxed without spin, and then tested for a lower magnetic state in r²SCAN, but in the hybrids only at saddles with a narrow gap. \"HSE06, relaxed\" is no single point, but has each structure converged again in HSE06. At each charge DFT relaxed starting structures about the site, and for a full shell that stayed there a learned potential proposed more. The lowest form at the site was taken, which needn't be the lowest in the cell. Where hops were searched, it then settled, step by step, into any lower minimum that it reaches with its electrons kept, either over less than 0.2 eV or, if that minimum is no hop away, by a way no higher than its lowest hop. Values are for the settled form unless they say otherwise. Only intact H₂ was searched, and a split pair may lie lower. Its turning is treated as a harmonic vibration, which is crude in a wide void. A hop moves an O or H by over 1.5 Å to another site, or changes what an H is bonded to. It keeps any trapped electrons at every minimum and saddle on its way, and in r²SCAN has a barrier back of at least 0.15 eV. Its barrier is r²SCAN's highest saddle over the start, with no zero-point energy or correction for images. Where it has several, those within 0.1 eV of that one were tested too, and some lower ones, as where its prefactor is large. Its rate adds the waiting time over any of them that lengthens the wait by a quarter or more in some method. An untested one may still be the slowest. A rate is along that one way, and counts no time in any minimum but the start. A hop's end may fall further. A single hop may be undone, so these aren't the activation energies of diffusion. Climbing-image nudged elastic bands (NEBs) ran towards the likeliest neighbouring minima. A saddle was sought at each hump, and any that converged was relaxed down both sides, until saddles, or NEBs with no hump, joined the two ends, or a few rounds had run. The lowest hops found are given, with each sort of end in turn. Rates are from harmonic transition-state theory with quantum modes and no thermal expansion, times Skodje and Truhlar's tunnelling factor for a parabolic barrier. A prefactor is one saddle's rate divided by exp(−barrier/kT), so it includes the zero-point energy, which the barrier leaves out. Every method's rate has r²SCAN's prefactor, in which any other mode within 15 cm⁻¹ of zero counts as 15. The modes are the whole cell's, at the lower cutoff. Structures and charges are r²SCAN's. In, Ga and Zn count as bonded to O within 2.65, 2.35 and 2.5 Å, and to H within 2.45, 2.2 and 2.25. A bond to O is broken or made if it passes that by 0.15 Å on both sides. Coordinates are in Å from the O, the vacant site, the H or the middle of two H.", "film's_making": "The film is modelled by 8 cubic, periodic and stoichiometric cells of 180 atoms, with no surface and no hydrogen of their own. A learned potential cooled each from a melt, at 10 K/ps from 1,900 to 700 K, at no pressure. r²SCAN relaxed the cells to zero pressure, though a cube keeps a shear stress of about 1 GPa, and aged them: it put a vacancy (neutral, and +2) or a proton at each O, or a hydride beside each metal atom, relaxed, undid that and relaxed again, and kept any form that was over 0.04 eV lower with no O–O or metal–metal bond. A wider search can still find lower ones. A sputtered or ALD film isn't made so, and its structure may differ.", "known_errors": "At 34 sites r²SCAN's search was repeated with twice the effort and another seed. Of their 50 lowest barriers, 37 stayed within 0.05 eV. The rest moved by a median of 24%, and three several-fold, mostly as the defect began in another form. At the full cutoff and with opposite finite differences, 12 hops' r²SCAN prefactors moved by 0.08 of a decade (root mean square; 20%), but the harmonic approximation itself wasn't tested. Converged again in cells eight times as large, in r²SCAN at the lower cutoff, 61 barriers moved by 0.10 eV (root mean square; 12% of their mean), and most where the defect rearranges the film widely. Nine more had saddles whose filled level lay over r²SCAN's conduction edge or within 0.3 eV of it, and at least four of those ionised. Even with their electrons kept at the defect, the nine fell by 25% on average (17% in HSE06 at those structures), and two by over 75%. At the same structures, 31 r²SCAN barriers differed in VASP by 0.05 eV (root mean square; 6%). Against the RPA at the same structures, 36 barriers of defects with H were on average 12% lower in r²SCAN, and 7 to 8% in HSE06 and DD-PBE0, while HISS's scattered by 12%. For 24 of bare vacancies, the root mean square difference was 5% in HSE06 and DD-PBE0, 10% in r²SCAN and 14% in HISS.", "lab_check": "We found no measured barrier or rate that is known to be this defect's, so these values are unchecked. Models of films' anneals and transistors' drift that were built on like calculations have missed their tests against measurements.", "cell": {"atoms": "In48 Ga24 O108", "side_Å": 13.28, "film's_density_g/cm³": 6.44}, "site": "cell 6, site 177, an O that was chosen beside its cell's widest void", "charges": [{"charge": "0", "start": {"hydrogen_is": "one H on metal and a hydroxyl", "hydrogen": [{"nearest_O_Å": 0.99, "next_O_Å": 2.58, "between_those_O_Å": 2.65, "nearest_O's_metals": "Ga at 2.09 Å (6 O), In at 2.14 Å (4 O), In at 2.26 Å (6 O)", "other_H_Å": 1.444, "Bader_charge_e": 0.58}, {"nearest_O_Å": 2.413, "its_metals": "In at 1.83 Å (4 O)", "other_H_Å": 1.444, "Bader_charge_e": -0.46}]}, "search": "66 relaxations at neighbouring places, 42 NEBs and 46 saddles", "ionising": "It can give electrons to the conduction band, as it becomes two hydroxyls. In r²SCAN the lowest such way found has its top 1.19 eV over the start. That is only an upper bound, and has no rate, since the band lies well over its true edge at this k-point.", "hops": [{"hop": "from one H on metal and a hydroxyl to H₂", "saddles_on_the_way": 1, "H_moves_Å": [1.33, 1.32], "film's_change": {"furthest_move": "O by 0.51 Å", "move_over_0.5_Å": "1 O", "bonds_broken": "1 In–O", "bonds_made": "1 In–O"}, "saddle": {"its_unstable_mode_moves_most": "H", "hydrogen": [{"nearest_O_Å": 1.451, "other_H_Å": 0.864, "Bader_charge_e": 0.31}, {"nearest_O_Å": 2.314, "its_metals": "In at 2.15 Å (4 O)", "other_H_Å": 0.864, "Bader_charge_e": -0.33}], "atoms_within_3.5_Å_of_the_moving_H_xyz": "H 0.00 0.00 0.00; H -0.51 -0.30 0.63; O 0.90 0.50 -1.02; In -0.49 -2.44 0.49; O 0.30 2.63 0.42; Ga 1.97 2.03 -0.32; O -2.06 -1.99 -0.71; O 1.03 -2.16 1.88; In 2.09 -0.85 -2.05; O 2.25 1.40 1.66; In 0.01 1.55 -2.76; In 1.89 -0.41 2.52; O -1.85 0.56 -2.64; In -3.18 -0.27 -1.02; O 0.78 -2.51 -2.16", "imaginary_wavenumber_cm⁻¹": 495}, "end": {"hydrogen_is": "H₂", "hydrogen": [{"nearest_O_Å": 2.145, "other_H_Å": 0.76, "Bader_charge_e": 0.03}, {"nearest_O_Å": 2.226, "other_H_Å": 0.76, "Bader_charge_e": -0.04}]}, "end_over_the_start_eV": {"r²SCAN": 0.32, "HSE06": 0.39, "DD-PBE0": 0.4, "HISS": 0.44, "HSE06, relaxed": 0.39}, "barrier_eV": {"r²SCAN": 0.49, "HSE06": 0.58, "DD-PBE0": 0.6, "HISS": 0.68, "HSE06, relaxed": 0.58}, "barrier's_range_across_methods": {"eV": 0.19, "percent_of_their_mean": 33}, "zero-point_change_eV": -0.1, "rates": {"100 °C": {"prefactor_THz": 300.0, "log10_of_the_rate_per_second": {"r²SCAN": 7.9, "HSE06": 6.6, "DD-PBE0": 6.4, "HISS": 5.3, "HSE06, relaxed": 6.6}, "range_in_decades": 2.6, "H's_rate_over_D's": 2.4}, "250 °C": {"prefactor_THz": 150.0, "log10_of_the_rate_per_second": {"r²SCAN": 9.5, "HSE06": 8.5, "DD-PBE0": 8.4, "HISS": 7.6, "HSE06, relaxed": 8.5}, "range_in_decades": 1.9, "H's_rate_over_D's": 1.9}, "400 °C": {"prefactor_THz": 100.0, "log10_of_the_rate_per_second": {"r²SCAN": 10.4, "HSE06": 9.6, "DD-PBE0": 9.5, "HISS": 8.9, "HSE06, relaxed": 9.6}, "range_in_decades": 1.4, "H's_rate_over_D's": 1.7}}}, {"hop": "H moves among the metals", "saddles_on_the_way": 1, "places_move,_whichever_atoms_take_them,_by_Å": {"the hydroxyl's O": 0.24, "the proton": 0.31, "the hydride": 2.69}, "film's_change": {"furthest_move": "O by 1.53 Å", "move_over_0.5_Å": "1 O", "bonds_broken": "1 Ga–O", "bonds_made": "1 Ga–O"}, "saddle": {"its_unstable_mode_moves_most": "H", "hydrogen": [{"nearest_O_Å": 0.966, "next_O_Å": 2.29, "between_those_O_Å": 2.6, "nearest_O's_metals": "Ga at 2.13 Å (5 O), In at 2.16 Å (5 O), In at 2.16 Å (6 O)", "other_H_Å": 1.694, "Bader_charge_e": 0.6}, {"nearest_O_Å": 2.246, "its_metals": "In at 1.77 Å (5 O)", "other_H_Å": 1.694, "Bader_charge_e": -0.43}], "atoms_within_3.5_Å_of_the_moving_H_xyz": "H 0.00 0.00 0.00; H -0.92 0.53 -1.32; In 0.72 -0.24 1.60; O -0.38 0.69 -2.10; O -0.10 -2.22 1.14; O -0.74 2.63 -0.41; Ga 0.82 2.32 -1.45; O 1.32 1.79 1.83; In -1.54 -2.41 -0.34; O -1.12 0.85 2.77; In -0.61 2.67 1.73; In 1.00 -0.70 -3.01; O 2.29 1.20 -2.26", "imaginary_wavenumber_cm⁻¹": 191}, "end": {"hydrogen_is": "one H on metal and a hydroxyl", "hydrogen": [{"nearest_O_Å": 0.963, "next_O_Å": 2.31, "between_those_O_Å": 2.64, "nearest_O's_metals": "Ga at 2.11 Å (5 O), In at 2.18 Å (5 O), In at 2.21 Å (6 O)", "other_H_Å": 2.48, "Bader_charge_e": 0.59}, {"nearest_O_Å": 2.451, "its_metals": "In at 1.84 Å (5 O), Ga at 1.96 Å (5 O)", "other_H_Å": 2.48, "Bader_charge_e": -0.46}]}, "end_over_the_start_eV": {"r²SCAN": 0.31, "HSE06": 0.26, "DD-PBE0": 0.26, "HISS": 0.19, "HSE06, relaxed": 0.26}, "barrier_eV": {"r²SCAN": 0.52, "HSE06": 0.5, "DD-PBE0": 0.5, "HISS": 0.45, "HSE06, relaxed": 0.5}, "barrier's_range_across_methods": {"eV": 0.07, "percent_of_their_mean": 14}, "zero-point_change_eV": 0.0, "rates": {"100 °C": {"prefactor_THz": 3.8, "log10_of_the_rate_per_second": {"r²SCAN": 5.6, "HSE06": 5.8, "DD-PBE0": 5.9, "HISS": 6.5, "HSE06, relaxed": 5.9}, "range_in_decades": 0.9, "H's_rate_over_D's": 1.1}, "250 °C": {"prefactor_THz": 4.4, "log10_of_the_rate_per_second": {"r²SCAN": 7.7, "HSE06": 7.8, "DD-PBE0": 7.8, "HISS": 8.3, "HSE06, relaxed": 7.9}, "range_in_decades": 0.6, "H's_rate_over_D's": 1.1}, "400 °C": {"prefactor_THz": 4.8, "log10_of_the_rate_per_second": {"r²SCAN": 8.8, "HSE06": 8.9, "DD-PBE0": 9.0, "HISS": 9.3, "HSE06, relaxed": 9.0}, "range_in_decades": 0.5, "H's_rate_over_D's": 1.1}}}]}], "note_on_the_runs": "A run of rough relaxations has up to four, with the time of all and the steps of the longest.", "run_times": ["rough r²SCAN relaxations of a search, in our DFT code, 18 runs (182 atoms): 53 to 597 s each on 8 vCPUs (AMD EPYC, Intel Xeon).", "rough r²SCAN bands, with their saddles and descents, in our DFT code, 42 runs (182 atoms): 127 to 2,867 s each on 8 vCPUs (AMD EPYC).", "r²SCAN saddle search and single point, in our DFT code, 3 runs (182 atoms): 223 to 362 s each on 8 vCPUs (AMD EPYC, Intel Xeon).", "single points in HSE06, DD-PBE0, HISS, with the search for lower states, in our DFT code, 4 runs (182 atoms): 794 to 1,240 s each on 16 vCPUs (AMD EPYC, Intel Xeon).", "HSE06 saddle search and single point, in our DFT code (182 atoms): 37 s on one H100.", "r²SCAN relaxation and single point, in our DFT code, 2 runs (182 atoms): 280 to 299 s each on 8 vCPUs (Intel Xeon).", "HSE06 relaxation and single point, in our DFT code, 2 runs (182 atoms): 485 to 789 s each on 16 vCPUs (AMD EPYC, Intel Xeon).", "the whole cell's rough r²SCAN force constants, by finite differences, in our DFT code, 2 runs (182 atoms): 21,835 to 22,046 s each on 4 vCPUs (Intel Xeon).", "the whole cell's rough r²SCAN force constants, by finite differences, in our DFT code (182 atoms): 237 s on one H100.", "HSE06 saddle search and single point, in our DFT code (182 atoms): 629 s on 16 vCPUs (AMD EPYC)."]}